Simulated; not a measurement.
{"material": "Pm-3m PrMg(100) on Pnma Ca₂SiO₄(100)", "family": "metals on semiconductors and insulators", "design": {"substrate": "Ca2SiO4", "film": "PrMg", "fit": 1}, "method": "One abrupt interface between two stoichiometric slabs in vacuum, at 0 K, with the film strained to the substrate. Indices are on the axes of each space group's standard setting. Each crystal was relaxed beforehand in r²SCAN+rVV10 in VASP. The learned potential PET-MAD ranked its faces and endings, and with D3 chose the arrangement, and but for magnetic metals and some other magnets set the film's thinning and inner displacements and each slab's far face, which DFT holds as they are. r²SCAN+rVV10 in our DFT code (PAW, 480 eV, dipole correction) relaxed up to 6 Å on each side of the interface, and the same atoms of each slab alone, for up to three pairs of endings. The values are those of the pair with the highest work of separation less the cost of its two cuts, which is the potential's less what the bare slabs gain in DFT. Band edges are those of the unstrained bulk crystals in HSE06, plus any spin–orbit shift from r²SCAN in VASP, lined up by the atoms' potentials in each slab's middle, and followed to the interface along any field there.", "check_against_measurements": {"summary": "The barriers were compared with published measurements on 249 pairs, whatever face was measured and with a pair's two barriers related by its measured gap, and were 0.45 eV off for electrons and 0.53 for holes (root mean square), with the largest misses on wide gaps. Their differences between two substrates under one metal beat predicting none, though for electrons only narrowly without the gaps of over 5 eV, but those between two metals on one substrate didn't: they were 0.44 eV off against 0.38, though 70% of those measured at 0.2 eV or more had the right sign. The works were compared with those of 62 pairs, mostly from liquid drops on ceramics or glass and then raised by 28% (the median by which the solid metals' calculated surface energies exceed their liquids' measured surface tensions), and were 0.76 J/m² too high on average, most of all on nitrides, SiC and diamond, and their differences were worse than predicting none (1.04 against 0.54 J/m²). The dipole is unchecked. Where two metals' barriers were calculated to differ by 0.65 eV or more, the measured difference was typically a third of that, so a ranking of metals is the calculation's, and may not hold in real contacts. The 25 electron barriers that were calculated at 0.6 eV or less, with 1.5 eV or more for holes, were 0.5 eV too low on average. About a fifth of the library was added after this comparison: most of its magnets, ordered alloys and semimetals, every crystal of over 24 atoms, and those with Pr, Nd or a noble gas. Eleven electron barriers with those metals, seven of them Cr's, were then 0.77 eV off, or 0.43 without Cr on BN, which was 2.2 eV too low. Three more were stopped unfinished.", "properties": {"electron barrier": {"bar": "missed, with an error in a change of substrate of 0.63 eV, against a bar of 0.40 and 1.31 for predicting no change", "least_change_taken_as_resolved": "0.65 eV"}, "hole barrier": {"bar": "missed, with an error in a change of substrate of 0.80 eV, against a bar of 0.40 and 1.71 for predicting no change", "least_change_taken_as_resolved": "0.8 eV"}}, "failed": {"a barrier's change between two metals on one substrate": "an error of 0.44 eV, against a bar of 0.40 and 0.38 for predicting no change", "work of separation": "an error in a change of 1.04 J/m², against a bar of 0.45 and 0.54 for predicting no change"}}, "known_limit": "Against measurements of liquid metals on crystals with a gap, this method's works of separation did worse than predicting no change. They are those of ideal, clean faces, and can be many times the measured ones, above all on diamond, SiC and nitrides.", "warnings": ["The 4f electrons of Pr are held in the core, as for a trivalent atom, by pslibrary's PAW files with an added f projector that was set by agreement with VASP.", "Only those faces of Ca₂SiO₄ that have small cells were tried, so it may have one of lower energy.", "Nothing tests how far the two crystals would react in time, or whether this interface could be grown. Other faces, endings or oxygen contents can give very different values."], "caution": "Some of these results are doubtful; see the notes after them.", "substrate": {"formula": "Ca2SiO4", "space_group": "Pnma", "lattice_lengths_A": [11.174, 6.745, 5.072], "face": "(100)", "cells_in_the_ending": 1, "outer_planes_before_relaxing": "Ca, O₂ at 0.6 Å, SiO at 1.4 Å, O at 2.0 Å", "on_the_relaxed_bare_face": "each element's outermost atom lies at a depth of 0.0 Å for Ca, 0.3 Å for O and 1.0 Å for Si", "hse06_gap_eV": 5.93, "r2scan_rvv10_gap_without_spin_orbit_coupling_eV": 4.7, "spin_orbit_coupling_included": false, "bare_ionisation_energy_eV": 5.47, "bare_electron_affinity_eV": -0.46}, "film": {"formula": "PrMg", "space_group": "Pm-3m", "lattice_lengths_A": [3.909, 3.909, 3.909], "face": "(100)", "cells_in_the_ending": 1, "outer_planes_before_relaxing": "Pr, Mg at 2.0 Å", "on_the_relaxed_bare_face": "each element's outermost atom lies at a depth of 0.0 Å for Pr and 1.9 Å for Mg", "note": "The lattice lengths are the unstrained crystal's, and the bare levels the strained film's.", "bare_work_function_eV": 2.58}, "fit": "9 cells of PrMg(100) on 4 of Ca₂SiO₄(100), with [021] along [01-1], in 136.9 Å² and 278 atoms; the film is strained by +3.3% and −3.7% in the plane and +0.2% along its normal", "values": {"electron_barrier_eV": 0.92, "hole_barrier_eV": 5.01, "work_of_separation_J_per_m2": 1.07, "shortest_distance_across_A": 2.5, "interface_dipole_eV": 2.11}, "standard_errors": {"electron_barrier_eV": 0.07, "hole_barrier_eV": 0.07, "interface_dipole_eV": 0.07}, "definitions": {"electron_barrier_eV": "The substrate's conduction edge less the Fermi level.", "hole_barrier_eV": "The Fermi level less the substrate's valence edge.", "work_of_separation_J_per_m2": "The energy to part the interface into two relaxed slabs, with the film still strained.", "shortest_distance_across_A": "The shortest distance between an atom of the substrate and one of the film.", "interface_dipole_eV": "How far joining raises the film's levels against the substrate's, from where a common vacuum level puts them.", "standard_errors": "Rough allowances for tied endings, a field in a slab, charge in r²SCAN's bands or a semimetal's gap on the k-mesh. They aren't statistical, and leave out the method's own error."}, "search": ["the learned potential PET-MAD, with D3's dispersion, relaxed 32 placings of 2 pairs of endings, and has a work of separation of 1.16 J/m² for this one", "Ca₂SiO₄ ends, before relaxing and in one cell of its face, in Ca, O₂ at 0.6 Å, SiO at 1.4 Å, O at 2.0 Å", "PrMg ends, before relaxing and in one cell of its face, in Pr, Mg at 2.0 Å", "the potential has no spin, and was given La in place of Pr"], "other_endings": ["in the same DFT with PrMg ending in Mg, Pr at 2.0 Å, which ranks 0.10 J/m² behind: electron barrier 0.89 eV, hole barrier 5.04 eV, dipole +3.09 eV and work of separation 0.97 J/m², with a bare work function of 3.52 eV for PrMg and Mg–O nearest across (its joined cell's furthest atom, of Mg, moved 2.29 Å; less sure, for a field in a slab, a rearranged joined cell and a slab that may have changed form)"], "bonding": "shortest distance across 2.50 Å (Pr–O, the film's atom first); contacts within 1.17 times their covalent radii and 0.7 Å of both atoms' shortest: Pr–O 8.0 per nm² at 2.50–2.82 Å, Pr–Ca 4.4 per nm² at 3.17–3.95 Å, Pr–Si 1.5 per nm² at 3.18–3.20 Å, Mg–Ca 0.7 per nm² at 3.37 Å", "structure": {"cell_A": [[5.072, 6.745, 0.0], [-15.217, 6.745, 0.0], [0.0, 0.0, 48.0]], "symbols": "Ca O O Si O O Ca Ca O O Si O O Ca Ca O O Si O O Ca Ca O O Si O O Ca Ca O O Si O O Ca Ca O O Si O O Ca Ca O O Si O O Ca Ca O O Si O O Ca Ca O O Si O O Ca Ca O O Si O O Ca Ca O O Si O O Ca Ca O O Si O O Ca Ca O O Si O O Ca Ca O O Si O O Ca Ca O O Si O O Ca Ca O O Si O O Ca Ca O O Si O O Ca Ca O O Si O O Ca Ca O O Si O O Ca Ca O O Si O O Ca Ca O O Si O O Ca Ca O O Si O O Ca Ca O O Si O O Ca Ca O O Si O O Ca Ca O O Si O O Ca Ca O O Si O O Ca Ca O O Si O O Ca Ca O O Si O O Ca Ca O O Si O O Ca Ca O O Si O O Ca Ca O O Si O O Ca Ca O O Si O O Ca Mg Pr Mg Pr Mg Pr Mg Pr Mg Pr Mg Pr Mg Pr Mg Pr Mg Pr Mg Pr Mg Pr Mg Pr Mg Pr Mg Pr Mg Pr Mg Pr Mg Pr Mg Pr Mg Pr Mg Pr Mg Pr Mg Pr Mg Pr Mg Pr Mg Pr Mg Pr Mg Pr", "substrate_atoms": 224, "positions_from_the_learned_potential_A": [[-7.85, 11.81, 7.36], [-8.62, 7.06, 7.72], [-8.61, 9.81, 7.72], [-8.04, 8.43, 8.42], [-6.44, 8.43, 8.62], [-6.55, 11.8, 9.06], [-10.2, 10.06, 9.49], [-10.2, 6.8, 9.49], [-8.74, 8.43, 9.93], [-8.87, 11.8, 10.45], [-7.25, 11.8, 10.58], [-11.68, 6.36, 11.31], [-6.6, 10.5, 11.31], [-7.57, 8.43, 11.88], [-10.09, 11.8, 12.58], [-9.12, 7.12, 13.21], [-9.12, 9.75, 13.21], [-9.78, 8.43, 13.95], [-6.33, 8.43, 13.99], [-11.17, 5.06, 14.59], [-7.61, 10.12, 15.03], [-7.61, 6.75, 15.03], [-9.12, 8.43, 15.47], [-8.88, 11.8, 16.07], [-10.51, 5.06, 16.11], [-11.17, 6.37, 16.85], [-6.1, 10.49, 16.85], [-5.13, 8.43, 17.48], [-7.66, 11.8, 18.17], [-8.64, 7.12, 18.8], [-8.64, 9.75, 18.8], [-7.97, 8.43, 19.54], [-6.35, 8.43, 19.58], [-6.58, 11.8, 20.18], [-10.14, 10.12, 20.62], [-10.14, 6.75, 20.62], [-8.63, 8.43, 21.05], [-8.87, 11.8, 21.66], [-7.24, 11.8, 21.7], [-11.65, 6.37, 22.44], [-6.58, 10.49, 22.44], [-7.56, 8.43, 23.07], [-10.12, 11.8, 23.74], [-9.12, 7.12, 24.37], [-9.12, 9.76, 24.4], [-9.77, 8.43, 25.1], [-6.33, 8.46, 25.19], [-11.1, 5.03, 25.77], [-7.6, 10.13, 26.2], [-7.58, 6.75, 26.11], [-9.08, 8.42, 26.61], [-8.79, 11.76, 27.48], [-10.45, 5.05, 27.27], [-11.14, 6.36, 28.0], [-6.04, 10.51, 28.04], [-5.19, 8.44, 28.69], [-7.85, 5.06, 7.36], [-3.54, 7.06, 7.72], [-3.54, 9.81, 7.72], [-2.96, 8.43, 8.42], [-1.37, 8.43, 8.62], [-6.55, 5.06, 9.06], [-5.13, 10.06, 9.49], [-5.13, 6.8, 9.49], [-3.66, 8.43, 9.93], [-8.87, 5.06, 10.45], [-7.25, 5.06, 10.58], [-6.6, 6.36, 11.31], [-6.6, 3.75, 11.31], [-2.5, 8.43, 11.88], [-10.09, 5.06, 12.58], [-4.04, 7.12, 13.21], [-4.04, 9.75, 13.21], [-4.71, 8.43, 13.95], [-1.26, 8.43, 13.99], [-6.1, 5.06, 14.59], [-7.61, 3.37, 15.03], [-2.54, 6.75, 15.03], [-4.05, 8.43, 15.47], [-8.88, 5.06, 16.07], [-5.44, 5.06, 16.11], [-6.1, 6.37, 16.85], [-6.1, 3.74, 16.85], [-0.05, 8.43, 17.48], [-7.66, 5.06, 18.17], [-3.56, 7.12, 18.8], [-3.56, 9.75, 18.8], [-2.9, 8.43, 19.54], [-1.28, 8.43, 19.58], [-6.58, 5.06, 20.18], [-5.07, 10.12, 20.62], [-5.07, 6.75, 20.62], [-3.56, 8.43, 21.05], [-8.87, 5.06, 21.66], [-7.24, 5.06, 21.7], [-6.58, 6.37, 22.44], [-6.58, 3.74, 22.44], [-2.48, 8.43, 23.07], [-10.1, 5.06, 23.69], [-4.06, 7.14, 24.42], [-4.05, 9.76, 24.4], [-4.71, 8.46, 25.14], [-1.24, 8.44, 25.25], [-6.05, 5.09, 25.71], [-7.62, 3.43, 26.12], [-2.56, 6.75, 26.14], [-4.06, 8.47, 26.67], [-8.82, 5.1, 27.31], [-5.43, 5.11, 27.23], [-6.08, 6.41, 27.97], [-6.15, 3.83, 27.96], [-0.33, 8.55, 28.48], [2.29, 5.06, 7.36], [-13.69, 7.06, 7.72], [1.53, 3.06, 7.72], [-13.11, 8.43, 8.42], [-11.51, 8.43, 8.62], [3.59, 5.06, 9.06], [-0.06, 3.32, 9.49], [-0.06, 0.05, 9.49], [-13.81, 8.43, 9.93], [1.28, 5.06, 10.45], [2.89, 5.06, 10.58], [3.54, 6.36, 11.31], [-11.68, 10.5, 11.31], [-12.65, 8.43, 11.88], [0.05, 5.06, 12.58], [-14.19, 7.12, 13.21], [1.03, 3.0, 13.21], [0.37, 1.69, 13.95], [-11.4, 8.43, 13.99], [-11.17, 11.8, 14.59], [-12.68, 10.12, 15.03], [-12.68, 6.75, 15.03], [1.03, 1.69, 15.47], [1.26, 5.06, 16.07], [-10.51, 11.8, 16.11], [4.04, 6.37, 16.85], [-11.17, 10.49, 16.85], [-10.2, 8.43, 17.48], [2.48, 5.06, 18.17], [-13.71, 7.12, 18.8], [1.51, 3.0, 18.8], [-13.05, 8.43, 19.54], [-11.42, 8.43, 19.58], [3.56, 5.06, 20.18], [0.0, 3.37, 20.62], [0.0, 0.0, 20.62], [-13.71, 8.43, 21.05], [1.28, 5.06, 21.66], [2.9, 5.06, 21.7], [3.56, 6.37, 22.44], [-11.65, 10.49, 22.44], [-12.63, 8.43, 23.07], [0.07, 5.05, 23.73], [-14.19, 7.09, 24.4], [1.04, 2.99, 24.41], [0.39, 1.67, 25.12], [-11.39, 8.41, 25.2], [-11.04, 11.76, 25.95], [-12.63, 10.12, 26.25], [-12.67, 6.69, 26.16], [1.08, 1.66, 26.63], [1.24, 5.03, 27.0], [-10.43, 11.73, 27.48], [4.18, 6.37, 28.18], [-11.07, 10.39, 28.21], [-10.05, 8.27, 28.55], [-2.78, 5.06, 7.36], [1.53, 7.06, 7.72], [-3.54, 3.06, 7.72], [-2.96, 1.69, 8.42], [-1.37, 1.69, 8.62], [-1.48, 5.06, 9.06], [-5.13, 3.32, 9.49], [-0.06, 6.8, 9.49], [-3.66, 1.69, 9.93], [-3.8, 5.06, 10.45], [-2.18, 5.06, 10.58], [-1.53, 6.36, 11.31], [-1.53, 3.75, 11.31], [-2.5, 1.69, 11.88], [-5.02, 5.06, 12.58], [1.03, 7.12, 13.21], [-4.04, 3.0, 13.21], [0.37, 8.43, 13.95], [-1.26, 1.69, 13.99], [-1.03, 5.06, 14.59], [-2.54, 3.37, 15.03], [2.54, 6.75, 15.03], [1.03, 8.43, 15.47], [-3.81, 5.06, 16.07], [-0.37, 5.06, 16.11], [-1.03, 6.37, 16.85], [-1.03, 3.74, 16.85], [-0.05, 1.69, 17.48], [-2.59, 5.06, 18.17], [1.51, 7.12, 18.8], [-3.56, 3.0, 18.8], [-2.9, 1.69, 19.54], [-1.28, 1.69, 19.58], [-1.51, 5.06, 20.18], [-5.07, 3.37, 20.62], [0.0, 6.75, 20.62], [-3.56, 1.69, 21.05], [-3.8, 5.06, 21.66], [-2.17, 5.06, 21.7], [-1.51, 6.37, 22.44], [-1.51, 3.74, 22.44], [-2.48, 1.69, 23.07], [-5.0, 5.06, 23.68], [1.04, 7.11, 24.45], [-4.05, 2.99, 24.42], [0.38, 8.42, 25.16], [-1.23, 1.67, 25.24], [-1.1, 5.07, 25.75], [-2.54, 3.37, 26.14], [2.57, 6.7, 26.27], [1.04, 8.44, 26.69], [-3.8, 5.07, 27.27], [-0.35, 5.06, 27.21], [-0.97, 6.37, 28.02], [-1.02, 3.77, 28.02], [-0.06, 1.74, 28.47], [-1.95, 5.54, 40.64], [0.3, 7.05, 38.59], [-1.95, 5.55, 36.55], [0.21, 7.21, 34.46], [-2.17, 5.36, 32.83], [0.46, 6.46, 31.14], [-5.9, 6.29, 40.64], [-3.64, 7.8, 38.59], [-5.9, 6.3, 36.55], [-3.78, 7.99, 34.55], [-5.2, 6.37, 32.03], [-2.48, 8.51, 31.9], [-9.84, 7.04, 40.64], [-7.59, 8.55, 38.59], [-9.84, 7.05, 36.55], [-7.6, 8.4, 34.44], [-10.36, 6.83, 31.96], [-7.71, 8.44, 31.52], [-13.79, 7.79, 40.64], [-11.53, 9.3, 38.59], [-13.79, 7.8, 36.55], [-11.49, 8.99, 34.47], [-13.72, 7.37, 32.23], [-12.04, 9.75, 30.7], [-2.51, 1.8, 40.64], [-0.26, 3.3, 38.59], [-2.52, 1.8, 36.55], [-0.18, 3.17, 34.55], [-2.44, 1.97, 32.4], [0.22, 3.56, 31.32], [-1.39, 9.29, 40.64], [-4.21, 4.05, 38.59], [-1.39, 9.3, 36.55], [-4.38, 4.0, 34.66], [-4.86, 3.37, 31.5], [-2.59, 5.14, 29.53], [-5.33, 10.04, 40.64], [-8.15, 4.8, 38.59], [-5.33, 10.04, 36.55], [-7.96, 5.01, 34.04], [-5.22, 10.31, 32.12], [-7.51, 5.1, 29.67], [-9.28, 10.79, 40.64], [-12.1, 5.55, 38.59], [-9.28, 10.79, 36.55], [-12.05, 5.4, 34.44], [-9.5, 10.94, 32.59], [-7.38, 11.88, 29.74], [1.99, 4.8, 40.64], [4.25, 6.3, 38.59], [1.99, 4.8, 36.55], [4.37, 6.59, 34.62], [2.29, 4.84, 33.27], [3.85, 6.12, 30.67]], "relaxed_positions_A": [[-7.85, 11.81, 7.36], [-8.62, 7.06, 7.72], [-8.61, 9.81, 7.72], [-8.04, 8.43, 8.42], [-6.44, 8.43, 8.62], [-6.55, 11.8, 9.06], [-10.2, 10.06, 9.49], [-10.2, 6.8, 9.49], [-8.74, 8.43, 9.93], [-8.87, 11.8, 10.45], [-7.25, 11.8, 10.58], [-11.68, 6.36, 11.31], [-6.6, 10.5, 11.31], [-7.57, 8.43, 11.88], [-10.09, 11.8, 12.58], [-9.12, 7.12, 13.21], [-9.12, 9.75, 13.21], [-9.78, 8.43, 13.95], [-6.33, 8.43, 13.99], [-11.17, 5.06, 14.59], [-7.61, 10.12, 15.03], [-7.61, 6.75, 15.03], [-9.12, 8.43, 15.47], [-8.88, 11.8, 16.07], [-10.51, 5.06, 16.11], [-11.17, 6.37, 16.85], [-6.1, 10.49, 16.85], [-5.13, 8.43, 17.48], [-7.66, 11.8, 18.17], [-8.64, 7.12, 18.8], [-8.64, 9.75, 18.8], [-7.97, 8.43, 19.54], [-6.35, 8.43, 19.58], [-6.58, 11.8, 20.18], [-10.14, 10.12, 20.62], [-10.14, 6.75, 20.62], [-8.63, 8.43, 21.05], [-8.87, 11.8, 21.66], [-7.24, 11.8, 21.7], [-11.65, 6.37, 22.44], [-6.58, 10.49, 22.44], [-7.56, 8.43, 23.07], [-10.13, 11.79, 23.77], [-9.13, 7.12, 24.32], [-9.13, 9.76, 24.35], [-9.8, 8.43, 25.05], [-6.35, 8.46, 25.13], [-11.16, 5.02, 25.72], [-7.62, 10.1, 26.24], [-7.6, 6.77, 26.13], [-9.13, 8.42, 26.56], [-8.83, 11.73, 27.45], [-10.47, 5.07, 27.21], [-11.17, 6.38, 27.93], [-6.06, 10.54, 28.0], [-5.25, 8.5, 28.66], [-7.85, 5.06, 7.36], [-3.54, 7.06, 7.72], [-3.54, 9.81, 7.72], [-2.96, 8.43, 8.42], [-1.37, 8.43, 8.62], [-6.55, 5.06, 9.06], [-5.13, 10.06, 9.49], [-5.13, 6.8, 9.49], [-3.66, 8.43, 9.93], [-8.87, 5.06, 10.45], [-7.25, 5.06, 10.58], [-6.6, 6.36, 11.31], [-6.6, 3.75, 11.31], [-2.5, 8.43, 11.88], [-10.09, 5.06, 12.58], [-4.04, 7.12, 13.21], [-4.04, 9.75, 13.21], [-4.71, 8.43, 13.95], [-1.26, 8.43, 13.99], [-6.1, 5.06, 14.59], [-7.61, 3.37, 15.03], [-2.54, 6.75, 15.03], [-4.05, 8.43, 15.47], [-8.88, 5.06, 16.07], [-5.44, 5.06, 16.11], [-6.1, 6.37, 16.85], [-6.1, 3.74, 16.85], [-0.05, 8.43, 17.48], [-7.66, 5.06, 18.17], [-3.56, 7.12, 18.8], [-3.56, 9.75, 18.8], [-2.9, 8.43, 19.54], [-1.28, 8.43, 19.58], [-6.58, 5.06, 20.18], [-5.07, 10.12, 20.62], [-5.07, 6.75, 20.62], [-3.56, 8.43, 21.05], [-8.87, 5.06, 21.66], [-7.24, 5.06, 21.7], [-6.58, 6.37, 22.44], [-6.58, 3.74, 22.44], [-2.48, 8.43, 23.07], [-10.09, 5.06, 23.71], [-4.05, 7.13, 24.37], [-4.05, 9.75, 24.35], [-4.73, 8.45, 25.1], [-1.25, 8.44, 25.19], [-6.11, 5.09, 25.66], [-7.66, 3.41, 26.15], [-2.55, 6.77, 26.15], [-4.09, 8.46, 26.62], [-8.85, 5.12, 27.21], [-5.44, 5.12, 27.16], [-6.05, 6.42, 27.92], [-6.15, 3.85, 27.91], [-0.34, 8.59, 28.44], [2.29, 5.06, 7.36], [-13.69, 7.06, 7.72], [1.53, 3.06, 7.72], [-13.11, 8.43, 8.42], [-11.51, 8.43, 8.62], [3.59, 5.06, 9.06], [-0.06, 3.32, 9.49], [-0.06, 0.05, 9.49], [-13.81, 8.43, 9.93], [1.28, 5.06, 10.45], [2.89, 5.06, 10.58], [3.54, 6.36, 11.31], [-11.68, 10.5, 11.31], [-12.65, 8.43, 11.88], [0.05, 5.06, 12.58], [-14.19, 7.12, 13.21], [1.03, 3.0, 13.21], [0.37, 1.69, 13.95], [-11.4, 8.43, 13.99], [-11.17, 11.8, 14.59], [-12.68, 10.12, 15.03], [-12.68, 6.75, 15.03], [1.03, 1.69, 15.47], [1.26, 5.06, 16.07], [-10.51, 11.8, 16.11], [4.04, 6.37, 16.85], [-11.17, 10.49, 16.85], [-10.2, 8.43, 17.48], [2.48, 5.06, 18.17], [-13.71, 7.12, 18.8], [1.51, 3.0, 18.8], [-13.05, 8.43, 19.54], [-11.42, 8.43, 19.58], [3.56, 5.06, 20.18], [0.0, 3.37, 20.62], [0.0, 0.0, 20.62], [-13.71, 8.43, 21.05], [1.28, 5.06, 21.66], [2.9, 5.06, 21.7], [3.56, 6.37, 22.44], [-11.65, 10.49, 22.44], [-12.63, 8.43, 23.07], [0.04, 5.05, 23.8], [-14.21, 7.09, 24.34], [1.01, 2.98, 24.35], [0.37, 1.66, 25.08], [-11.42, 8.41, 25.12], [-11.08, 11.76, 25.94], [-12.64, 10.09, 26.25], [-12.68, 6.69, 26.15], [1.11, 1.64, 26.57], [1.23, 5.0, 27.04], [-10.47, 11.67, 27.48], [4.13, 6.26, 28.23], [-11.12, 10.3, 28.13], [-9.96, 8.19, 28.56], [-2.78, 5.06, 7.36], [1.53, 7.06, 7.72], [-3.54, 3.06, 7.72], [-2.96, 1.69, 8.42], [-1.37, 1.69, 8.62], [-1.48, 5.06, 9.06], [-5.13, 3.32, 9.49], [-0.06, 6.8, 9.49], [-3.66, 1.69, 9.93], [-3.8, 5.06, 10.45], [-2.18, 5.06, 10.58], [-1.53, 6.36, 11.31], [-1.53, 3.75, 11.31], [-2.5, 1.69, 11.88], [-5.02, 5.06, 12.58], [1.03, 7.12, 13.21], [-4.04, 3.0, 13.21], [0.37, 8.43, 13.95], [-1.26, 1.69, 13.99], [-1.03, 5.06, 14.59], [-2.54, 3.37, 15.03], [2.54, 6.75, 15.03], [1.03, 8.43, 15.47], [-3.81, 5.06, 16.07], [-0.37, 5.06, 16.11], [-1.03, 6.37, 16.85], [-1.03, 3.74, 16.85], [-0.05, 1.69, 17.48], [-2.59, 5.06, 18.17], [1.51, 7.12, 18.8], [-3.56, 3.0, 18.8], [-2.9, 1.69, 19.54], [-1.28, 1.69, 19.58], [-1.51, 5.06, 20.18], [-5.07, 3.37, 20.62], [0.0, 6.75, 20.62], [-3.56, 1.69, 21.05], [-3.8, 5.06, 21.66], [-2.17, 5.06, 21.7], [-1.51, 6.37, 22.44], [-1.51, 3.74, 22.44], [-2.48, 1.69, 23.07], [-4.99, 5.05, 23.71], [1.04, 7.1, 24.41], [-4.02, 2.99, 24.42], [0.39, 8.42, 25.13], [-1.25, 1.65, 25.27], [-1.12, 5.03, 25.84], [-2.55, 3.34, 26.32], [2.53, 6.68, 26.34], [1.01, 8.41, 26.66], [-3.81, 5.1, 27.19], [-0.35, 5.03, 27.32], [-0.95, 6.36, 28.1], [-0.93, 3.72, 28.14], [-0.06, 1.61, 28.35], [-2.11, 5.42, 40.57], [0.14, 6.93, 38.52], [-2.12, 5.43, 36.48], [0.05, 6.92, 34.61], [-2.29, 5.41, 32.8], [0.23, 6.65, 31.07], [-6.06, 6.17, 40.57], [-3.81, 7.68, 38.52], [-6.06, 6.18, 36.48], [-3.89, 7.84, 34.6], [-5.4, 6.17, 32.18], [-2.27, 8.77, 31.88], [-10.0, 6.92, 40.57], [-7.75, 8.43, 38.52], [-10.01, 6.93, 36.48], [-7.77, 8.44, 34.46], [-10.46, 6.91, 32.1], [-7.7, 8.29, 31.35], [-13.95, 7.67, 40.57], [-11.7, 9.18, 38.52], [-13.95, 7.67, 36.48], [-11.63, 9.11, 34.47], [-13.88, 7.58, 32.31], [-12.02, 9.78, 30.43], [-2.68, 1.68, 40.57], [-0.42, 3.18, 38.52], [-2.68, 1.68, 36.48], [-0.35, 3.1, 34.64], [-2.63, 1.6, 32.92], [-0.66, 3.36, 30.93], [-1.55, 9.17, 40.57], [-4.37, 3.93, 38.52], [-1.55, 9.17, 36.48], [-4.43, 3.88, 34.61], [-4.32, 3.31, 31.27], [-2.93, 5.83, 29.56], [-5.5, 9.92, 40.57], [-8.31, 4.68, 38.52], [-5.5, 9.92, 36.48], [-8.2, 4.87, 34.23], [-5.33, 10.28, 32.15], [-7.49, 5.17, 29.62], [-9.44, 10.67, 40.57], [-12.26, 5.43, 38.52], [-9.44, 10.67, 36.48], [-12.32, 5.37, 34.48], [-9.49, 10.79, 32.38], [-7.39, 11.85, 29.69], [1.83, 4.67, 40.57], [4.08, 6.18, 38.52], [1.83, 4.68, 36.48], [4.14, 6.15, 34.61], [1.85, 4.65, 32.89], [3.81, 6.25, 30.7]], "largest_force_eV_per_A": 0.073}, "notes_on_the_results": {"warnings": ["The slab of Ca₂SiO₄ carries a field, by which its levels are put 0.48 eV lower at the interface than in its middle. The values are less sure for that.", "The joined cell has rearranged, moving an atom of Mg in PrMg by 2.8 Å, and another search could end elsewhere.", "In the joined cell, through much of the slab of PrMg, some distances between neighbours have changed by about 0.4 Å beyond any strain, so it may no longer have the structure that is named."]}, "run_times": ["structure search with the learned potential PET-MAD and D3 (278 atoms): 1,010 s on 16 vCPUs (AMD EPYC).", "r²SCAN+rVV10 potentials and edges of a bulk crystal in our DFT code (28 atoms): 15 s on 16 vCPUs (AMD EPYC).", "HSE06 band edges of a bulk crystal in our DFT code (28 atoms): 21 s on 60 vCPUs (AMD EPYC).", "r²SCAN+rVV10 relaxation of a slab in our DFT code, 4 runs (224 to 278 atoms): 312 to 4,045 s each on 16 vCPUs (AMD EPYC).", "r²SCAN+rVV10 single point of a slab in our DFT code (278 atoms): 329 s on 60 vCPUs (Intel Xeon).", "r²SCAN+rVV10 single point of a slab in our DFT code (224 atoms): 295 s on 16 vCPUs (AMD EPYC).", "r²SCAN+rVV10 relaxation of a slab in our DFT code, 5 runs (54 to 278 atoms): 215 to 9,752 s each on 16 vCPUs (AMD EPYC).", "r²SCAN+rVV10 single point of a slab in our DFT code, 2 runs (54 atoms): 149 to 172 s each on 16 vCPUs (AMD EPYC).", "r²SCAN+rVV10 single point of a slab in our DFT code (278 atoms): 1,779 s on 60 vCPUs (Intel Xeon)."]}